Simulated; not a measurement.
{"material": "Fm-3m NbC(100) on Pnma GdScO₃(001)", "family": "metals on semiconductors and insulators", "design": {"substrate": "GdScO3", "film": "NbC", "fit": 1}, "method": "One abrupt interface between two stoichiometric slabs in vacuum, at 0 K, with the film strained to the substrate. Indices are on the axes of each space group's standard setting. Each crystal was relaxed beforehand in r²SCAN+rVV10 in VASP. The learned potential PET-MAD ranked its faces and endings, and with D3 chose the arrangement, and but for magnetic metals and some other magnets set the film's thinning and inner displacements and each slab's far face, which DFT holds as they are. r²SCAN+rVV10 in our DFT code (PAW, 480 eV, dipole correction) relaxed up to 6 Å on each side of the interface, and the same atoms of each slab alone, for up to three pairs of endings. The values are those of the pair with the highest work of separation less the cost of its two cuts, which is the potential's less what the bare slabs gain in DFT. Band edges are those of the unstrained bulk crystals in HSE06, plus any spin–orbit shift from r²SCAN in VASP, lined up by the atoms' potentials in each slab's middle, and followed to the interface along any field there.", "check_against_measurements": {"summary": "The barriers were compared with published measurements on 249 pairs, whatever face was measured and with a pair's two barriers related by its measured gap, and were 0.45 eV off for electrons and 0.53 for holes (root mean square), with the largest misses on wide gaps. Their differences between two substrates under one metal beat predicting none, though for electrons only narrowly without the gaps of over 5 eV, but those between two metals on one substrate didn't: they were 0.44 eV off against 0.38, though 70% of those measured at 0.2 eV or more had the right sign. The works were compared with those of 62 pairs, mostly from liquid drops on ceramics or glass and then raised by 28% (the median by which the solid metals' calculated surface energies exceed their liquids' measured surface tensions), and were 0.76 J/m² too high on average, most of all on nitrides, SiC and diamond, and their differences were worse than predicting none (1.04 against 0.54 J/m²). The dipole is unchecked. Where two metals' barriers were calculated to differ by 0.65 eV or more, the measured difference was typically a third of that, so a ranking of metals is the calculation's, and may not hold in real contacts. The 25 electron barriers that were calculated at 0.6 eV or less, with 1.5 eV or more for holes, were 0.5 eV too low on average. About a fifth of the library was added after this comparison: most of its magnets, ordered alloys and semimetals, every crystal of over 24 atoms, and those with Pr, Nd or a noble gas. Eleven electron barriers with those metals, seven of them Cr's, were then 0.77 eV off, or 0.43 without Cr on BN, which was 2.2 eV too low. Three more were stopped unfinished.", "properties": {"electron barrier": {"bar": "missed, with an error in a change of substrate of 0.63 eV, against a bar of 0.40 and 1.31 for predicting no change", "least_change_taken_as_resolved": "0.65 eV"}, "hole barrier": {"bar": "missed, with an error in a change of substrate of 0.80 eV, against a bar of 0.40 and 1.71 for predicting no change", "least_change_taken_as_resolved": "0.8 eV"}}, "failed": {"a barrier's change between two metals on one substrate": "an error of 0.44 eV, against a bar of 0.40 and 0.38 for predicting no change", "work of separation": "an error in a change of 1.04 J/m², against a bar of 0.45 and 0.54 for predicting no change"}}, "warnings": ["The 4f electrons of Gd are held in the core, as for a trivalent atom, by pslibrary's PAW files with an added f projector that was set by agreement with VASP.", "Nothing tests how far the two crystals would react in time, or whether this interface could be grown. Other faces, endings or oxygen contents can give very different values."], "caution": "Some of these results are doubtful; see the notes after them.", "substrate": {"formula": "GdScO3", "space_group": "Pnma", "lattice_lengths_A": [5.74, 7.91, 5.451], "face": "(001)", "cells_in_the_ending": 1, "outer_planes_before_relaxing": "O₂, O at 0.4 Å, Gd₂Sc₂ at 1.0 Å, O at 1.7 Å", "on_the_relaxed_bare_face": "each element's outermost atom lies at a depth of 0.0 Å for O, 0.6 Å for Gd and 0.8 Å for Sc", "hse06_gap_eV": 6.28, "r2scan_rvv10_gap_without_spin_orbit_coupling_eV": 5.03, "spin_orbit_coupling_included": true, "bare_ionisation_energy_eV": 6.65, "bare_electron_affinity_eV": 0.36}, "film": {"formula": "NbC", "space_group": "Fm-3m", "lattice_lengths_A": [4.475, 4.475, 4.475], "face": "(100)", "cells_in_the_ending": 1, "outer_planes_before_relaxing": "NbC, NbC at 2.2 Å", "on_the_relaxed_bare_face": "each element's outermost atom lies at a depth of 0.0 Å for C and 0.2 Å for Nb", "note": "The lattice lengths are the unstrained crystal's, and the bare levels the strained film's.", "bare_work_function_eV": 3.75}, "fit": "9 cells of NbC(100) on 2 of GdScO₃(001), with [02-1] along [110], in 90.8 Å² and 248 atoms; the film is strained by +3.2% and −2.4% in the plane and +0.1% along its normal", "values": {"electron_barrier_eV": 2.73, "hole_barrier_eV": 3.55, "work_of_separation_J_per_m2": 1.92, "shortest_distance_across_A": 2.04, "interface_dipole_eV": 0.65}, "standard_errors": {}, "definitions": {"electron_barrier_eV": "The substrate's conduction edge less the Fermi level.", "hole_barrier_eV": "The Fermi level less the substrate's valence edge.", "work_of_separation_J_per_m2": "The energy to part the interface into two relaxed slabs, with the film still strained.", "shortest_distance_across_A": "The shortest distance between an atom of the substrate and one of the film.", "interface_dipole_eV": "How far joining raises the film's levels against the substrate's, from where a common vacuum level puts them."}, "search": ["the learned potential PET-MAD, with D3's dispersion, relaxed 32 placings, and has a work of separation of 2.03 J/m² for this one", "GdScO₃ ends, before relaxing and in one cell of its face, in O₂, O at 0.4 Å, Gd₂Sc₂ at 1.0 Å, O at 1.7 Å", "NbC ends, before relaxing and in one cell of its face, in NbC, NbC at 2.2 Å", "the potential has no spin, and was given Y in place of Gd"], "other_endings": [], "bonding": "shortest distance across 2.04 Å (Nb–O, the film's atom first); contacts within 1.17 times their covalent radii and 0.7 Å of both atoms' shortest: Nb–O 6.6 per nm² at 2.04–2.23 Å, C–Sc 3.3 per nm² at 2.57–2.62 Å, C–Gd 4.4 per nm² at 2.61–2.95 Å, Nb–Sc 1.1 per nm² at 3.42 Å, Nb–Gd 1.1 per nm² at 3.62 Å", "structure": {"cell_A": [[5.74, 7.91, 0.0], [-5.74, 7.91, 0.0], [0.0, 0.0, 44.8]], "symbols": "O O O Gd Sc Sc Gd O O O O O O Gd Sc Sc Gd O O O O O O Gd Sc Sc Gd O O O O O O Gd Sc Sc Gd O O O O O O Gd Sc Sc Gd O O O O O O Gd Sc Sc Gd O O O O O O Gd Sc Sc Gd O O O O O O Gd Sc Sc Gd O O O O O O Gd Sc Sc Gd O O O O O O Gd Sc Sc Gd O O O O O O Gd Sc Sc Gd O O O O O O Gd Sc Sc Gd O O O O O O Gd Sc Sc Gd O O O O O O Gd Sc Sc Gd O O O Nb C Nb C Nb C Nb C Nb C Nb C Nb C Nb C Nb C Nb C Nb C Nb C Nb C Nb C Nb C Nb C Nb C Nb C Nb C Nb C Nb C Nb C Nb C Nb C Nb C Nb C Nb C Nb C Nb C Nb C Nb C Nb C Nb C Nb C Nb C Nb C Nb C Nb C Nb C Nb C Nb C Nb C Nb C Nb C Nb C Nb C Nb C Nb C Nb C Nb C Nb C Nb C Nb C Nb C", "substrate_atoms": 140, "positions_from_the_learned_potential_A": [[2.09, 3.77, 6.89], [-3.65, 8.1, 6.9], [0.33, 5.93, 7.15], [-2.65, 9.89, 7.62], [-5.51, 7.87, 7.67], [0.22, 4.0, 7.67], [2.61, 5.93, 7.67], [-0.37, 9.89, 7.94], [-1.66, 12.41, 8.74], [4.08, 7.36, 8.74], [1.09, 4.39, 9.42], [1.09, 7.46, 9.42], [-3.21, 9.89, 9.69], [-0.37, 13.84, 10.2], [-2.83, 7.89, 10.37], [-2.83, 11.88, 10.37], [0.37, 1.98, 10.48], [3.21, 5.93, 11.07], [-1.12, 11.29, 11.41], [-1.12, 8.49, 11.41], [1.76, 3.44, 12.02], [-3.98, 8.42, 12.02], [0.3, 5.93, 12.38], [-2.51, 9.89, 12.96], [0.0, 0.0, 13.06], [0.0, 3.95, 13.06], [2.51, 5.93, 13.16], [-0.3, 9.89, 13.74], [-1.76, 12.38, 14.1], [3.98, 7.4, 14.1], [1.11, 4.47, 14.75], [1.11, 7.4, 14.75], [-3.17, 9.89, 15.11], [-0.36, 13.84, 15.69], [-2.87, 7.91, 15.79], [2.87, 3.95, 15.79], [0.36, 1.98, 15.89], [3.17, 5.93, 16.47], [-1.11, 11.35, 16.83], [-1.11, 8.42, 16.83], [1.76, 3.44, 17.47], [-3.98, 8.42, 17.47], [0.3, 5.93, 17.84], [-2.51, 9.89, 18.42], [0.0, 0.0, 18.52], [0.0, 3.95, 18.52], [2.51, 5.93, 18.61], [-0.3, 9.89, 19.2], [-1.76, 12.38, 19.56], [3.98, 7.4, 19.56], [1.12, 4.56, 20.18], [1.12, 7.42, 20.21], [-3.17, 9.88, 20.49], [-0.37, 13.77, 21.14], [-2.92, 7.91, 21.2], [-2.89, 11.83, 21.21], [0.3, 2.01, 21.34], [3.23, 5.96, 21.87], [-1.05, 11.39, 22.17], [-0.98, 8.17, 22.16], [1.59, 3.35, 22.7], [-4.27, 8.49, 22.58], [0.63, 6.02, 23.43], [-3.13, 9.77, 24.08], [-5.67, 7.93, 24.07], [0.16, 4.1, 23.98], [2.93, 6.16, 24.01], [-0.9, 9.6, 24.53], [-2.43, 11.97, 24.59], [3.81, 8.06, 24.71], [2.09, 11.67, 6.89], [2.09, 8.1, 6.9], [0.33, 13.84, 7.15], [3.09, 9.89, 7.62], [0.23, 7.87, 7.67], [0.22, 11.91, 7.67], [-3.13, 5.93, 7.67], [-0.37, 1.98, 7.94], [-1.66, 4.5, 8.74], [-1.66, 7.36, 8.74], [1.09, 12.3, 9.42], [-4.65, 7.46, 9.42], [2.53, 9.89, 9.69], [-0.37, 5.93, 10.2], [2.91, 7.89, 10.37], [-2.83, 3.97, 10.37], [0.37, 9.89, 10.48], [-2.53, 5.93, 11.07], [-1.12, 3.38, 11.41], [4.62, 8.49, 11.41], [1.76, 11.35, 12.02], [1.76, 8.42, 12.02], [0.3, 13.84, 12.38], [3.23, 9.89, 12.96], [0.0, 7.91, 13.06], [0.0, 11.86, 13.06], [-3.23, 5.93, 13.16], [-0.3, 1.98, 13.74], [-1.76, 4.47, 14.1], [-1.76, 7.4, 14.1], [1.11, 12.38, 14.75], [-4.63, 7.4, 14.75], [2.57, 9.89, 15.11], [-0.36, 5.93, 15.69], [2.87, 7.91, 15.79], [-2.87, 3.95, 15.79], [0.36, 9.89, 15.89], [-2.57, 5.93, 16.47], [-1.11, 3.44, 16.83], [4.63, 8.42, 16.83], [1.76, 11.35, 17.47], [1.76, 8.42, 17.47], [0.3, 13.84, 17.84], [3.23, 9.89, 18.42], [0.0, 7.91, 18.52], [0.0, 11.86, 18.52], [-3.23, 5.93, 18.61], [-0.3, 1.98, 19.2], [-1.76, 4.47, 19.56], [-1.76, 7.4, 19.56], [1.09, 12.32, 20.26], [-4.6, 7.24, 20.13], [2.55, 9.92, 20.56], [-0.36, 6.01, 21.13], [2.9, 7.96, 21.22], [-2.86, 3.97, 21.2], [0.34, 9.89, 21.28], [-2.61, 5.91, 21.94], [-1.14, 3.47, 22.32], [4.57, 8.5, 22.32], [1.63, 11.43, 23.15], [1.71, 8.61, 22.94], [-0.08, 13.75, 23.67], [3.37, 10.04, 23.83], [0.07, 7.96, 23.84], [-0.43, 11.62, 24.08], [-3.42, 5.56, 23.97], [0.2, 2.07, 24.59], [-1.71, 4.43, 24.65], [-3.59, 7.6, 24.7], [-3.75, 5.27, 37.7], [-0.24, 13.61, 37.91], [-0.24, 13.61, 35.58], [-3.75, 5.26, 35.64], [-3.75, 5.26, 33.38], [-0.24, 13.61, 33.38], [-0.24, 13.61, 31.11], [-3.75, 5.26, 31.15], [-3.67, 5.29, 28.92], [-0.22, 13.61, 28.91], [-0.2, 13.63, 26.87], [-3.77, 5.26, 26.59], [-1.2, 7.02, 37.7], [-3.43, 7.46, 37.91], [-3.43, 7.46, 35.58], [-1.2, 7.02, 35.64], [-1.2, 7.02, 33.38], [-3.43, 7.46, 33.38], [-3.42, 7.46, 31.11], [-1.2, 7.02, 31.14], [-1.23, 7.05, 28.89], [-3.45, 7.48, 28.93], [-3.4, 7.48, 26.74], [-1.17, 7.02, 26.52], [1.35, 8.78, 37.7], [-0.88, 9.22, 37.91], [-0.88, 9.22, 35.58], [1.35, 8.78, 35.64], [1.35, 8.78, 33.38], [-0.88, 9.22, 33.38], [-0.88, 9.22, 31.09], [1.35, 8.78, 31.15], [1.34, 8.77, 28.92], [-0.87, 9.22, 28.88], [-0.84, 9.25, 26.7], [1.35, 8.78, 26.5], [-1.83, 2.63, 37.7], [1.68, 10.98, 37.91], [1.67, 10.98, 35.58], [-1.84, 2.63, 35.64], [-1.83, 2.63, 33.38], [1.67, 10.97, 33.38], [1.66, 10.98, 31.1], [-1.84, 2.62, 31.16], [-1.8, 2.6, 28.93], [1.67, 10.99, 28.9], [1.68, 10.97, 26.87], [3.86, 10.49, 26.65], [0.72, 4.39, 37.7], [-1.51, 4.82, 37.91], [-1.52, 4.82, 35.58], [0.72, 4.38, 35.64], [0.72, 4.38, 33.38], [-1.52, 4.82, 33.38], [-1.52, 4.82, 31.09], [0.71, 4.38, 31.13], [0.69, 4.34, 28.86], [-1.5, 4.82, 28.89], [-1.53, 4.81, 26.71], [0.71, 4.4, 26.5], [3.27, 6.14, 37.7], [1.04, 6.58, 37.91], [1.03, 6.58, 35.58], [3.27, 6.14, 35.64], [3.27, 6.14, 33.38], [1.04, 6.58, 33.38], [1.03, 6.58, 31.09], [3.27, 6.14, 31.16], [3.25, 6.14, 28.93], [1.01, 6.57, 28.88], [0.98, 6.58, 26.84], [3.26, 6.13, 26.65], [-5.66, 7.9, 37.7], [3.59, 8.34, 37.91], [3.59, 8.34, 35.58], [-5.66, 7.9, 35.64], [-5.66, 7.9, 33.38], [3.59, 8.34, 33.38], [3.58, 8.33, 31.11], [-5.66, 7.9, 31.16], [-5.66, 7.95, 28.92], [3.58, 8.33, 28.93], [3.54, 8.31, 26.76], [-5.66, 7.87, 26.66], [-3.11, 9.66, 37.7], [0.4, 2.19, 37.91], [0.4, 2.19, 35.58], [-3.11, 9.66, 35.64], [-3.11, 9.66, 33.38], [0.4, 2.19, 33.38], [0.39, 2.19, 31.11], [-3.12, 9.66, 31.15], [-3.1, 9.66, 28.87], [0.41, 2.19, 28.9], [0.35, 2.18, 26.71], [-3.12, 9.7, 26.61], [-0.56, 11.42, 37.7], [-2.79, 11.85, 37.91], [-2.79, 11.85, 35.58], [-0.56, 11.41, 35.64], [-0.56, 11.41, 33.38], [-2.79, 11.85, 33.38], [-2.79, 11.86, 31.1], [-0.56, 11.41, 31.15], [-0.62, 11.39, 28.91], [-2.81, 11.86, 28.9], [-2.76, 11.9, 26.71], [-0.5, 11.46, 26.62]], "relaxed_positions_A": [[2.09, 3.77, 6.89], [-3.65, 8.1, 6.9], [0.33, 5.93, 7.15], [-2.65, 9.89, 7.62], [-5.51, 7.87, 7.67], [0.22, 4.0, 7.67], [2.61, 5.93, 7.67], [-0.37, 9.89, 7.94], [-1.66, 12.41, 8.74], [4.08, 7.36, 8.74], [1.09, 4.39, 9.42], [1.09, 7.46, 9.42], [-3.21, 9.89, 9.69], [-0.37, 13.84, 10.2], [-2.83, 7.89, 10.37], [-2.83, 11.88, 10.37], [0.37, 1.98, 10.48], [3.21, 5.93, 11.07], [-1.12, 11.29, 11.41], [-1.12, 8.49, 11.41], [1.76, 3.44, 12.02], [-3.98, 8.42, 12.02], [0.3, 5.93, 12.38], [-2.51, 9.89, 12.96], [0.0, 0.0, 13.06], [0.0, 3.95, 13.06], [2.51, 5.93, 13.16], [-0.3, 9.89, 13.74], [-1.76, 12.38, 14.1], [3.98, 7.4, 14.1], [1.11, 4.47, 14.75], [1.11, 7.4, 14.75], [-3.17, 9.89, 15.11], [-0.36, 13.84, 15.69], [-2.87, 7.91, 15.79], [2.87, 3.95, 15.79], [0.36, 1.98, 15.89], [3.17, 5.93, 16.47], [-1.11, 11.35, 16.83], [-1.11, 8.42, 16.83], [1.76, 3.44, 17.47], [-3.98, 8.42, 17.47], [0.3, 5.93, 17.84], [-2.51, 9.89, 18.42], [0.0, 0.0, 18.52], [0.0, 3.95, 18.52], [2.51, 5.93, 18.61], [-0.3, 9.89, 19.2], [-1.76, 12.38, 19.56], [3.98, 7.4, 19.56], [1.12, 4.53, 20.16], [1.12, 7.43, 20.22], [-3.15, 9.88, 20.53], [-0.36, 13.79, 21.2], [-2.92, 7.91, 21.21], [-2.89, 11.84, 21.24], [0.3, 2.01, 21.35], [3.19, 5.96, 21.86], [-1.08, 11.42, 22.23], [-1.02, 8.17, 22.22], [1.59, 3.38, 22.72], [-4.28, 8.43, 22.6], [0.61, 6.02, 23.43], [-3.1, 9.76, 24.09], [-5.67, 7.95, 24.13], [0.18, 4.11, 24.04], [2.94, 6.17, 24.05], [-0.86, 9.6, 24.58], [-2.44, 11.96, 24.65], [3.81, 8.09, 24.77], [2.09, 11.67, 6.89], [2.09, 8.1, 6.9], [0.33, 13.84, 7.15], [3.09, 9.89, 7.62], [0.23, 7.87, 7.67], [0.22, 11.91, 7.67], [-3.13, 5.93, 7.67], [-0.37, 1.98, 7.94], [-1.66, 4.5, 8.74], [-1.66, 7.36, 8.74], [1.09, 12.3, 9.42], [-4.65, 7.46, 9.42], [2.53, 9.89, 9.69], [-0.37, 5.93, 10.2], [2.91, 7.89, 10.37], [-2.83, 3.97, 10.37], [0.37, 9.89, 10.48], [-2.53, 5.93, 11.07], [-1.12, 3.38, 11.41], [4.62, 8.49, 11.41], [1.76, 11.35, 12.02], [1.76, 8.42, 12.02], [0.3, 13.84, 12.38], [3.23, 9.89, 12.96], [0.0, 7.91, 13.06], [0.0, 11.86, 13.06], [-3.23, 5.93, 13.16], [-0.3, 1.98, 13.74], [-1.76, 4.47, 14.1], [-1.76, 7.4, 14.1], [1.11, 12.38, 14.75], [-4.63, 7.4, 14.75], [2.57, 9.89, 15.11], [-0.36, 5.93, 15.69], [2.87, 7.91, 15.79], [-2.87, 3.95, 15.79], [0.36, 9.89, 15.89], [-2.57, 5.93, 16.47], [-1.11, 3.44, 16.83], [4.63, 8.42, 16.83], [1.76, 11.35, 17.47], [1.76, 8.42, 17.47], [0.3, 13.84, 17.84], [3.23, 9.89, 18.42], [0.0, 7.91, 18.52], [0.0, 11.86, 18.52], [-3.23, 5.93, 18.61], [-0.3, 1.98, 19.2], [-1.76, 4.47, 19.56], [-1.76, 7.4, 19.56], [1.09, 12.32, 20.24], [-4.6, 7.27, 20.12], [2.57, 9.92, 20.6], [-0.35, 5.98, 21.19], [2.89, 7.95, 21.24], [-2.86, 3.97, 21.21], [0.33, 9.9, 21.33], [-2.65, 5.91, 21.92], [-1.13, 3.52, 22.33], [4.56, 8.47, 22.36], [1.61, 11.44, 23.09], [1.71, 8.59, 22.95], [-0.14, 13.76, 23.77], [3.38, 10.07, 23.86], [0.08, 7.95, 23.89], [-0.44, 11.62, 24.14], [-3.43, 5.56, 24.0], [0.21, 2.08, 24.61], [-1.7, 4.43, 24.69], [-3.62, 7.62, 24.76], [-3.75, 5.27, 37.75], [-0.24, 13.62, 37.96], [-0.24, 13.62, 35.63], [-3.75, 5.27, 35.69], [-3.75, 5.27, 33.43], [-0.24, 13.62, 33.43], [-0.25, 13.61, 31.17], [-3.75, 5.26, 31.22], [-3.7, 5.3, 28.99], [-0.23, 13.63, 28.96], [-0.2, 13.64, 26.92], [-3.77, 5.26, 26.66], [-1.2, 7.03, 37.75], [-3.43, 7.47, 37.96], [-3.43, 7.47, 35.63], [-1.2, 7.03, 35.69], [-1.2, 7.03, 33.43], [-3.43, 7.46, 33.43], [-3.44, 7.47, 31.18], [-1.2, 7.03, 31.21], [-1.22, 7.05, 28.98], [-3.43, 7.48, 28.98], [-3.37, 7.47, 26.79], [-1.18, 7.03, 26.61], [1.35, 8.79, 37.75], [-0.88, 9.22, 37.96], [-0.88, 9.22, 35.63], [1.35, 8.78, 35.69], [1.35, 8.78, 33.43], [-0.88, 9.22, 33.43], [-0.87, 9.23, 31.16], [1.35, 8.78, 31.22], [1.34, 8.77, 29.0], [-0.88, 9.23, 28.95], [-0.82, 9.27, 26.78], [1.35, 8.78, 26.59], [-1.84, 2.63, 37.75], [1.67, 10.98, 37.96], [1.67, 10.98, 35.63], [-1.84, 2.63, 35.69], [-1.84, 2.63, 33.43], [1.67, 10.98, 33.43], [1.67, 10.98, 31.18], [-1.84, 2.63, 31.22], [-1.81, 2.6, 28.99], [1.68, 10.98, 28.96], [1.68, 10.97, 26.92], [3.88, 10.5, 26.73], [0.72, 4.39, 37.75], [-1.51, 4.83, 37.96], [-1.52, 4.83, 35.63], [0.71, 4.39, 35.69], [0.72, 4.39, 33.43], [-1.52, 4.83, 33.43], [-1.52, 4.83, 31.16], [0.72, 4.39, 31.2], [0.71, 4.35, 28.96], [-1.51, 4.82, 28.95], [-1.55, 4.81, 26.77], [0.71, 4.4, 26.56], [3.27, 6.15, 37.75], [1.04, 6.59, 37.96], [1.03, 6.59, 35.63], [3.27, 6.15, 35.69], [3.27, 6.15, 33.43], [1.03, 6.59, 33.43], [1.04, 6.58, 31.17], [3.26, 6.15, 31.23], [3.25, 6.15, 28.99], [1.02, 6.57, 28.94], [0.97, 6.57, 26.89], [3.27, 6.14, 26.74], [-5.66, 7.91, 37.75], [3.59, 8.34, 37.96], [3.58, 8.34, 35.63], [-5.66, 7.9, 35.69], [-5.66, 7.9, 33.43], [3.59, 8.34, 33.43], [3.59, 8.34, 31.19], [-5.66, 7.91, 31.22], [-5.64, 7.94, 28.98], [3.58, 8.33, 28.98], [3.51, 8.31, 26.8], [-5.67, 7.89, 26.75], [-3.11, 9.67, 37.75], [0.4, 2.19, 37.96], [0.4, 2.19, 35.63], [-3.11, 9.66, 35.69], [-3.11, 9.66, 33.43], [0.4, 2.19, 33.43], [0.4, 2.2, 31.18], [-3.11, 9.66, 31.22], [-3.13, 9.67, 28.95], [0.4, 2.19, 28.96], [0.33, 2.19, 26.78], [-3.12, 9.69, 26.7], [-0.56, 11.42, 37.75], [-2.79, 11.86, 37.96], [-2.79, 11.86, 35.63], [-0.56, 11.42, 35.69], [-0.56, 11.42, 33.43], [-2.79, 11.86, 33.43], [-2.78, 11.86, 31.17], [-0.56, 11.42, 31.22], [-0.59, 11.41, 28.99], [-2.8, 11.86, 28.96], [-2.74, 11.88, 26.77], [-0.53, 11.46, 26.7]], "largest_force_eV_per_A": 0.082}, "notes_on_the_results": {"known_limit": "Against measurements of liquid metals on crystals with a gap, this method's works of separation did worse than predicting no change. They are those of ideal, clean faces, and can be many times the measured ones, above all on diamond, SiC and nitrides. Where our DFT code holds a lanthanide's 4f shell in the core, it uses pslibrary's PAW files with an added f projector. That projector was set by agreement with VASP, so a repeat in VASP isn't wholly independent. ", "warnings": ["The joined cell has rearranged, moving an atom of O in GdScO₃ by 1.9 Å, and another search could end elsewhere.", "Relaxation hadn't settled in the joined cell (0.08 eV/Å)."]}, "run_times": ["structure search with the learned potential PET-MAD and D3 (248 atoms): 466 s on 16 vCPUs (Intel Xeon).", "r²SCAN+rVV10 potentials and edges of a bulk crystal in our DFT code (20 atoms): 10 s on 16 vCPUs (AMD EPYC).", "HSE06 band edges of a bulk crystal in our DFT code (20 atoms): 62 s on 60 vCPUs (AMD EPYC).", "r²SCAN+rVV10 relaxation of a slab in our DFT code, 4 runs (140 to 248 atoms): 349 to 10,156 s each on 16 vCPUs (AMD EPYC, Intel Xeon).", "r²SCAN+rVV10 single point of a slab in our DFT code (248 atoms): 1,260 s on 60 vCPUs (AMD EPYC).", "r²SCAN+rVV10 single point of a slab in our DFT code (140 atoms): 996 s on 16 vCPUs (AMD EPYC).", "r²SCAN+rVV10 relaxation of a slab in our DFT code (108 atoms): 67 s on 16 vCPUs (Intel Xeon).", "r²SCAN+rVV10 single point of a slab in our DFT code (108 atoms): 33 s on 16 vCPUs (AMD EPYC)."]}